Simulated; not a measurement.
{"material": "F-43m ZnS(110) on P2/c LuTaO₄(010)", "family": "junctions of semiconductors and insulators", "design": {"substrate": "LuTaO4", "film": "ZnS", "fit": 1}, "method": "One abrupt interface between two stoichiometric slabs in vacuum, at 0 K, with the film strained to the substrate. Indices are on the axes of each space group's standard setting. Each crystal was relaxed beforehand in r²SCAN+rVV10 in VASP. The learned potential PET-MAD ranked its faces and endings, and with D3 chose the arrangement, and but for magnetic metals and some other magnets set the film's thinning and inner displacements and each slab's far face, which DFT holds as they are. r²SCAN+rVV10 in our DFT code (PAW, 480 eV, dipole correction) relaxed up to 6 Å on each side of the interface, and the same atoms of each slab alone, for up to three pairs of endings. The values are those of the pair with the highest work of separation less the cost of its two cuts, which is the potential's less what the bare slabs gain in DFT. Band edges are those of the unstrained bulk crystals in HSE06, plus any spin–orbit shift from r²SCAN in VASP, lined up by the atoms' potentials in each slab's middle, and followed to the interface along any field there.", "check_against_measurements": {"summary": "The valence offsets were compared with published measurements on 103 pairs, whatever face was measured, and the conduction offsets on 40, many of them derived from measured gaps. They were 0.91 and 0.93 eV off (root mean square). Half of the valence offsets were within 0.38 eV, but 19 missed by over 1 eV, and the worst by 3.9 eV. Sorted afterwards, those with a face that is said to be made neutral by a partly filled plane, or with a warning of a field, did no better than predicting no change, and those with a gap of over 6 eV were about 1.2 eV off. The work and the dipole are unchecked. About a fifth of the library was added after this comparison: most of its magnets, ordered alloys and semimetals, every crystal of over 24 atoms, and those with Pr, Nd or a noble gas.", "properties": {"valence offset": {"bar": "missed, with a mean error in a change of 0.92 eV, against a bar of 0.35 and 1.76 for predicting no change", "least_change_taken_as_resolved": "0.95 eV"}, "conduction offset": {"bar": "missed, with a mean error in a change of 0.70 eV, against a bar of 0.35 and 1.42 for predicting no change", "least_change_taken_as_resolved": "0.95 eV"}}}, "known_limit": "Where our DFT code holds a lanthanide's 4f shell in the core, it uses pslibrary's PAW files with an added f projector. That projector was set by agreement with VASP, so a repeat in VASP isn't wholly independent. Our DFT code often warns that a k-mesh, which is shifted off Γ, lacks the crystal's symmetry. For 107 bulk crystals with that warning, the HSE06 gaps were within 0.1 eV of VASP's. Its effect on the slabs is untested.", "warnings": ["The 4f electrons of Lu are held in the core, as for a trivalent atom, by pslibrary's PAW files with an added f projector that was set by agreement with VASP.", "Nothing tests how far the two crystals would react in time, or whether this interface could be grown. Other faces, endings or oxygen contents can give very different values."], "substrate": {"formula": "LuTaO4", "space_group": "P2/c", "lattice_lengths_A": [5.021, 5.373, 5.188], "face": "(010)", "cells_in_the_ending": 1, "outer_planes_before_relaxing": "O₂, Lu at 0.8 Å, Ta at 1.2 Å, O₂ at 1.9 Å", "on_the_relaxed_bare_face": "each element's outermost atom lies at a depth of 0.0 Å for O, 1.0 Å for Lu and 1.1 Å for Ta", "hse06_gap_eV": 5.71, "r2scan_rvv10_gap_without_spin_orbit_coupling_eV": 4.63, "spin_orbit_coupling_included": true, "bare_ionisation_energy_eV": 8.83, "bare_electron_affinity_eV": 3.13}, "film": {"formula": "ZnS", "space_group": "F-43m", "lattice_lengths_A": [5.37, 5.37, 5.37], "face": "(110)", "cells_in_the_ending": 1, "outer_planes_before_relaxing": "ZnS, ZnS at 1.9 Å", "on_the_relaxed_bare_face": "each element's outermost atom lies at a depth of 0.0 Å for S and 0.6 Å for Zn", "note": "The lattice lengths are the unstrained crystal's, and the bare levels the strained film's.", "hse06_gap_eV": 3.4, "r2scan_rvv10_gap_without_spin_orbit_coupling_eV": 2.7, "spin_orbit_coupling_included": true, "bare_ionisation_energy_eV": 6.75, "bare_electron_affinity_eV": 3.35}, "fit": "4 cells of ZnS(110) on 3 of LuTaO₄(010), with [1-10] along [10-1], in 77.7 Å² and 224 atoms; the film is strained by +0.3% and −5.0% in the plane and +2.5% along its normal", "values": {"valence_offset_eV": 2.55, "conduction_offset_eV": 0.25, "work_of_separation_J_per_m2": 0.5, "shortest_distance_across_A": 2.1, "interface_dipole_eV": 0.47, "alignment": "staggered (type II), with the lower conduction edge in LuTaO₄ and the higher valence edge in ZnS"}, "standard_errors": {}, "definitions": {"valence_offset_eV": "The film's valence edge less the substrate's.", "conduction_offset_eV": "The film's conduction edge less the substrate's.", "work_of_separation_J_per_m2": "The energy to part the interface into two relaxed slabs, with the film still strained.", "shortest_distance_across_A": "The shortest distance between an atom of the substrate and one of the film.", "interface_dipole_eV": "How far joining raises the film's levels against the substrate's, from where a common vacuum level puts them."}, "search": ["the learned potential PET-MAD, with D3's dispersion, relaxed 32 placings, and has a work of separation of 0.54 J/m² for this one", "LuTaO₄ ends, before relaxing and in one cell of its face, in O₂, Lu at 0.8 Å, Ta at 1.2 Å, O₂ at 1.9 Å", "ZnS ends, before relaxing and in one cell of its face, in ZnS, ZnS at 1.9 Å"], "other_endings": [], "bonding": "shortest distance across 2.10 Å (Zn–O, the film's atom first); contacts within 1.17 times their covalent radii and 0.7 Å of both atoms' shortest: Zn–O 3.9 per nm² at 2.10–2.11 Å, S–Lu 5.1 per nm² at 3.14–3.30 Å, Zn–Lu 1.3 per nm² at 3.25 Å", "structure": {"cell_A": [[5.549, 5.161, 0.0], [-9.513, 5.161, 0.0], [0.0, 0.0, 53.76]], "symbols": "O O Lu Ta O O O O Ta Lu O O O O Lu Ta O O O O Ta Lu O O O O Lu Ta O O O O Ta Lu O O O O Lu Ta O O O O Ta Lu O O O O Lu Ta O O O O Ta Lu O O O O Lu Ta O O O O Ta Lu O O O O Lu Ta O O O O Ta Lu O O O O Lu Ta O O O O Ta Lu O O O O Lu Ta O O O O Ta Lu O O O O Lu Ta O O O O Ta Lu O O O O Lu Ta O O O O Ta Lu O O O O Lu Ta O O O O Ta Lu O O Zn S Zn S Zn S Zn S Zn S Zn S Zn S Zn S Zn S Zn S Zn S Zn S Zn S Zn S Zn S Zn S Zn S Zn S Zn S Zn S Zn S Zn S Zn S Zn S Zn S Zn S Zn S Zn S Zn S Zn S Zn S Zn S Zn S Zn S Zn S Zn S Zn S Zn S Zn S Zn S", "substrate_atoms": 144, "positions_from_the_learned_potential_A": [[-2.84, 7.56, 6.74], [-0.86, 5.35, 6.74], [-4.1, 9.03, 7.7], [-1.85, 6.45, 7.83], [-8.21, 5.21, 8.59], [-0.52, 7.69, 8.59], [-0.81, 5.13, 9.4], [-2.9, 7.77, 9.4], [-1.59, 9.03, 10.09], [0.66, 6.45, 10.45], [-0.42, 8.2, 11.27], [-8.3, 4.71, 11.27], [-3.04, 7.27, 12.16], [-0.66, 5.63, 12.16], [-4.1, 9.03, 12.97], [-1.85, 6.45, 13.35], [-8.18, 5.16, 14.06], [-0.54, 7.74, 14.06], [-0.8, 5.16, 14.78], [-2.9, 7.74, 14.78], [-7.13, 3.87, 15.49], [0.66, 6.45, 15.87], [-0.4, 8.21, 16.68], [-8.33, 4.69, 16.68], [-3.04, 7.27, 17.53], [-0.66, 5.63, 17.53], [-4.1, 9.03, 18.35], [-1.85, 6.45, 18.72], [-8.18, 5.16, 19.43], [-0.54, 7.74, 19.43], [-0.8, 5.16, 20.15], [-2.9, 7.74, 20.15], [-7.13, 3.87, 20.86], [0.66, 6.45, 21.24], [-0.4, 8.21, 22.05], [-8.33, 4.69, 22.05], [-3.02, 7.27, 23.01], [-0.68, 5.65, 23.0], [-4.1, 9.03, 23.74], [-1.85, 6.46, 24.2], [-8.14, 5.15, 24.79], [-0.59, 7.79, 24.88], [-0.76, 5.15, 25.69], [-2.93, 7.75, 25.74], [-1.58, 9.02, 26.41], [0.69, 6.43, 26.73], [-0.59, 7.99, 27.56], [-8.22, 5.05, 27.41], [1.65, 2.39, 6.74], [-5.88, 5.35, 6.74], [0.39, 3.87, 7.7], [-6.87, 6.45, 7.83], [1.84, 5.21, 8.59], [-5.54, 7.69, 8.59], [-5.83, 5.13, 9.4], [1.6, 2.61, 9.4], [2.91, 3.87, 10.09], [-4.36, 6.45, 10.45], [-5.44, 8.2, 11.27], [1.74, 4.71, 11.27], [1.45, 2.11, 12.16], [-5.68, 5.63, 12.16], [0.4, 3.87, 12.97], [-6.87, 6.45, 13.35], [1.86, 5.16, 14.06], [-5.56, 7.74, 14.06], [-5.82, 5.16, 14.78], [1.6, 2.58, 14.78], [2.91, 3.87, 15.49], [-4.36, 6.45, 15.87], [-5.42, 8.21, 16.68], [1.72, 4.69, 16.68], [1.45, 2.11, 17.53], [-5.68, 5.63, 17.53], [0.4, 3.87, 18.35], [-6.87, 6.45, 18.72], [1.86, 5.16, 19.43], [-5.56, 7.74, 19.43], [-5.82, 5.16, 20.15], [1.6, 2.58, 20.15], [2.91, 3.87, 20.86], [-4.36, 6.45, 21.24], [-5.42, 8.21, 22.05], [1.72, 4.69, 22.05], [1.5, 2.11, 22.93], [-5.68, 5.6, 22.95], [0.4, 3.87, 23.72], [-6.85, 6.44, 24.11], [1.86, 5.18, 24.79], [-5.54, 7.69, 24.83], [-5.8, 5.14, 25.7], [1.55, 2.64, 25.53], [2.9, 3.88, 26.24], [-4.37, 6.43, 26.73], [-5.69, 8.0, 27.48], [2.01, 4.9, 27.43], [-3.37, 2.39, 6.74], [4.16, 5.35, 6.74], [-4.63, 3.87, 7.7], [3.17, 6.45, 7.83], [-3.18, 5.21, 8.59], [-1.05, 2.53, 8.59], [4.21, 5.13, 9.4], [-3.42, 2.61, 9.4], [-2.11, 3.87, 10.09], [0.13, 1.29, 10.45], [-0.95, 3.03, 11.27], [-3.28, 4.71, 11.27], [-3.57, 2.11, 12.16], [4.36, 5.63, 12.16], [-4.62, 3.87, 12.97], [-2.38, 1.29, 13.35], [-3.16, 5.16, 14.06], [-1.07, 2.58, 14.06], [4.22, 5.16, 14.78], [-3.43, 2.58, 14.78], [-2.11, 3.87, 15.49], [0.13, 1.29, 15.87], [-0.92, 3.05, 16.68], [-3.3, 4.69, 16.68], [-3.57, 2.11, 17.53], [4.36, 5.63, 17.53], [-4.62, 3.87, 18.35], [-2.38, 1.29, 18.72], [-3.16, 5.16, 19.43], [-1.07, 2.58, 19.43], [4.22, 5.16, 20.15], [-3.43, 2.58, 20.15], [-2.11, 3.87, 20.86], [0.13, 1.29, 21.24], [-0.92, 3.05, 22.05], [-3.3, 4.69, 22.05], [-3.57, 2.14, 22.93], [4.32, 5.63, 22.92], [-4.62, 3.87, 23.78], [3.14, 6.45, 24.08], [-3.14, 5.15, 24.89], [-1.11, 2.59, 24.76], [4.26, 5.11, 25.52], [-3.45, 2.59, 25.65], [-2.09, 3.84, 26.35], [0.11, 1.31, 26.37], [-1.03, 2.75, 27.38], [-3.07, 4.89, 27.57], [-2.55, 7.24, 46.45], [-3.23, 5.19, 47.02], [-8.64, 5.61, 45.01], [-3.59, 8.51, 44.89], [-2.78, 7.52, 42.95], [-0.5, 7.84, 43.01], [-2.49, 4.31, 41.04], [-3.59, 8.5, 41.04], [-2.79, 7.53, 39.09], [-3.29, 5.28, 39.09], [-8.64, 5.6, 37.15], [-3.59, 8.5, 37.15], [-2.79, 7.53, 35.2], [-0.52, 7.86, 35.2], [-8.71, 5.68, 33.15], [-3.67, 8.59, 33.33], [-2.83, 7.48, 31.51], [-0.61, 7.99, 31.69], [-8.22, 5.09, 29.5], [-3.35, 8.08, 29.41], [0.82, 3.37, 46.45], [0.14, 1.31, 47.02], [0.28, 6.9, 45.01], [-0.22, 4.64, 44.89], [0.59, 3.65, 42.95], [2.86, 3.97, 43.01], [-8.64, 5.6, 41.04], [-0.22, 4.63, 41.04], [0.58, 3.66, 39.09], [0.08, 1.41, 39.09], [0.28, 6.89, 37.15], [-0.22, 4.63, 37.15], [0.58, 3.66, 35.2], [2.85, 3.99, 35.2], [0.38, 6.78, 33.36], [-0.13, 4.53, 33.19], [0.56, 3.68, 31.02], [2.85, 3.98, 31.15], [0.23, 6.96, 29.94], [-0.38, 4.91, 29.32], [-5.32, 4.66, 46.45], [-0.45, 7.77, 47.02], [-5.87, 8.19, 45.01], [-6.36, 5.93, 44.89], [-5.56, 4.94, 42.95], [-3.28, 5.26, 43.01], [0.28, 6.89, 41.04], [-6.36, 5.92, 41.04], [-5.56, 4.95, 39.09], [-0.52, 7.86, 39.09], [-5.86, 8.18, 37.15], [-6.36, 5.92, 37.15], [-5.56, 4.95, 35.2], [-3.29, 5.28, 35.2], [-5.94, 8.27, 33.19], [-6.44, 6.02, 33.33], [-5.51, 5.02, 31.49], [-3.26, 5.24, 31.54], [-5.61, 7.9, 29.54], [-6.01, 5.66, 29.38], [3.59, 5.95, 46.45], [2.92, 3.89, 47.02], [-2.5, 4.32, 45.01], [-2.99, 2.06, 44.89], [3.36, 6.23, 42.95], [0.09, 1.39, 43.01], [-5.86, 8.18, 41.04], [-2.99, 2.05, 41.04], [3.35, 6.24, 39.09], [2.85, 3.99, 39.09], [-2.49, 4.31, 37.15], [-2.99, 2.05, 37.15], [3.35, 6.24, 35.2], [0.08, 1.41, 35.2], [-2.39, 4.19, 33.35], [-2.9, 1.94, 33.18], [3.36, 6.26, 31.03], [0.13, 1.35, 31.03], [-2.59, 4.38, 29.53], [-3.22, 2.19, 29.29]], "relaxed_positions_A": [[-2.84, 7.56, 6.74], [-0.86, 5.35, 6.74], [-4.1, 9.03, 7.7], [-1.85, 6.45, 7.83], [-8.21, 5.21, 8.59], [-0.52, 7.69, 8.59], [-0.81, 5.13, 9.4], [-2.9, 7.77, 9.4], [-1.59, 9.03, 10.09], [0.66, 6.45, 10.45], [-0.42, 8.2, 11.27], [-8.3, 4.71, 11.27], [-3.04, 7.27, 12.16], [-0.66, 5.63, 12.16], [-4.1, 9.03, 12.97], [-1.85, 6.45, 13.35], [-8.18, 5.16, 14.06], [-0.54, 7.74, 14.06], [-0.8, 5.16, 14.78], [-2.9, 7.74, 14.78], [-7.13, 3.87, 15.49], [0.66, 6.45, 15.87], [-0.4, 8.21, 16.68], [-8.33, 4.69, 16.68], [-3.04, 7.27, 17.53], [-0.66, 5.63, 17.53], [-4.1, 9.03, 18.35], [-1.85, 6.45, 18.72], [-8.18, 5.16, 19.43], [-0.54, 7.74, 19.43], [-0.8, 5.16, 20.15], [-2.9, 7.74, 20.15], [-7.13, 3.87, 20.86], [0.66, 6.45, 21.24], [-0.4, 8.21, 22.05], [-8.33, 4.69, 22.05], [-3.04, 7.27, 22.97], [-0.67, 5.64, 22.96], [-4.1, 9.03, 23.72], [-1.85, 6.46, 24.16], [-8.15, 5.15, 24.75], [-0.59, 7.8, 24.83], [-0.76, 5.15, 25.64], [-2.93, 7.74, 25.69], [-1.58, 9.02, 26.37], [0.71, 6.42, 26.67], [-0.59, 7.96, 27.5], [-8.22, 5.06, 27.36], [1.65, 2.39, 6.74], [-5.88, 5.35, 6.74], [0.39, 3.87, 7.7], [-6.87, 6.45, 7.83], [1.84, 5.21, 8.59], [-5.54, 7.69, 8.59], [-5.83, 5.13, 9.4], [1.6, 2.61, 9.4], [2.91, 3.87, 10.09], [-4.36, 6.45, 10.45], [-5.44, 8.2, 11.27], [1.74, 4.71, 11.27], [1.45, 2.11, 12.16], [-5.68, 5.63, 12.16], [0.4, 3.87, 12.97], [-6.87, 6.45, 13.35], [1.86, 5.16, 14.06], [-5.56, 7.74, 14.06], [-5.82, 5.16, 14.78], [1.6, 2.58, 14.78], [2.91, 3.87, 15.49], [-4.36, 6.45, 15.87], [-5.42, 8.21, 16.68], [1.72, 4.69, 16.68], [1.45, 2.11, 17.53], [-5.68, 5.63, 17.53], [0.4, 3.87, 18.35], [-6.87, 6.45, 18.72], [1.86, 5.16, 19.43], [-5.56, 7.74, 19.43], [-5.82, 5.16, 20.15], [1.6, 2.58, 20.15], [2.91, 3.87, 20.86], [-4.36, 6.45, 21.24], [-5.42, 8.21, 22.05], [1.72, 4.69, 22.05], [1.48, 2.11, 22.9], [-5.67, 5.6, 22.92], [0.4, 3.87, 23.71], [-6.85, 6.44, 24.08], [1.85, 5.18, 24.76], [-5.53, 7.69, 24.78], [-5.79, 5.14, 25.64], [1.55, 2.64, 25.48], [2.9, 3.88, 26.21], [-4.37, 6.43, 26.67], [-5.69, 7.98, 27.42], [2.02, 4.92, 27.38], [-3.37, 2.39, 6.74], [4.16, 5.35, 6.74], [-4.63, 3.87, 7.7], [3.17, 6.45, 7.83], [-3.18, 5.21, 8.59], [-1.05, 2.53, 8.59], [4.21, 5.13, 9.4], [-3.42, 2.61, 9.4], [-2.11, 3.87, 10.09], [0.13, 1.29, 10.45], [-0.95, 3.03, 11.27], [-3.28, 4.71, 11.27], [-3.57, 2.11, 12.16], [4.36, 5.63, 12.16], [-4.62, 3.87, 12.97], [-2.38, 1.29, 13.35], [-3.16, 5.16, 14.06], [-1.07, 2.58, 14.06], [4.22, 5.16, 14.78], [-3.43, 2.58, 14.78], [-2.11, 3.87, 15.49], [0.13, 1.29, 15.87], [-0.92, 3.05, 16.68], [-3.3, 4.69, 16.68], [-3.57, 2.11, 17.53], [4.36, 5.63, 17.53], [-4.62, 3.87, 18.35], [-2.38, 1.29, 18.72], [-3.16, 5.16, 19.43], [-1.07, 2.58, 19.43], [4.22, 5.16, 20.15], [-3.43, 2.58, 20.15], [-2.11, 3.87, 20.86], [0.13, 1.29, 21.24], [-0.92, 3.05, 22.05], [-3.3, 4.69, 22.05], [-3.59, 2.14, 22.9], [4.34, 5.62, 22.89], [-4.62, 3.87, 23.77], [3.14, 6.45, 24.05], [-3.15, 5.15, 24.84], [-1.1, 2.59, 24.72], [4.27, 5.1, 25.47], [-3.46, 2.58, 25.6], [-2.08, 3.84, 26.31], [0.12, 1.3, 26.3], [-1.03, 2.72, 27.31], [-3.08, 4.9, 27.51], [-2.56, 7.23, 46.4], [-3.23, 5.18, 46.97], [-8.65, 5.61, 44.97], [-3.59, 8.5, 44.85], [-2.79, 7.52, 42.91], [-0.51, 7.84, 42.96], [-2.5, 4.3, 40.99], [-3.6, 8.5, 40.99], [-2.8, 7.53, 39.05], [-3.3, 5.27, 39.05], [-8.64, 5.59, 37.1], [-3.6, 8.5, 37.1], [-2.8, 7.53, 35.16], [-0.52, 7.85, 35.16], [-8.72, 5.68, 33.11], [-3.68, 8.58, 33.27], [-2.83, 7.47, 31.47], [-0.6, 7.97, 31.63], [-8.22, 5.09, 29.47], [-3.34, 8.08, 29.34], [0.81, 3.36, 46.4], [0.14, 1.31, 46.97], [0.27, 6.9, 44.97], [-0.23, 4.63, 44.85], [0.58, 3.64, 42.91], [2.86, 3.97, 42.96], [-8.64, 5.59, 40.99], [-0.23, 4.63, 40.99], [0.57, 3.66, 39.05], [0.07, 1.4, 39.05], [0.28, 6.88, 37.1], [-0.23, 4.63, 37.1], [0.57, 3.66, 35.16], [2.85, 3.98, 35.16], [0.38, 6.77, 33.32], [-0.13, 4.52, 33.13], [0.55, 3.69, 30.98], [2.85, 3.98, 31.09], [0.18, 6.99, 29.83], [-0.38, 4.91, 29.22], [-5.33, 4.65, 46.4], [-0.46, 7.76, 46.97], [-5.87, 8.19, 44.97], [-6.37, 5.92, 44.85], [-5.56, 4.93, 42.91], [-3.29, 5.26, 42.96], [0.28, 6.88, 40.99], [-6.37, 5.92, 40.99], [-5.57, 4.95, 39.05], [-0.52, 7.85, 39.05], [-5.87, 8.17, 37.1], [-6.37, 5.92, 37.1], [-5.57, 4.95, 35.16], [-3.3, 5.27, 35.16], [-5.95, 8.26, 33.15], [-6.45, 6.01, 33.27], [-5.51, 5.0, 31.45], [-3.26, 5.23, 31.49], [-5.6, 7.88, 29.51], [-6.01, 5.64, 29.31], [3.59, 5.94, 46.4], [2.91, 3.89, 46.97], [-2.5, 4.32, 44.97], [-3.0, 2.05, 44.85], [3.35, 6.22, 42.91], [0.08, 1.38, 42.96], [-5.87, 8.17, 40.99], [-3.0, 2.05, 40.99], [3.35, 6.24, 39.05], [2.85, 3.98, 39.05], [-2.5, 4.3, 37.1], [-3.0, 2.05, 37.1], [3.35, 6.24, 35.16], [0.07, 1.4, 35.16], [-2.4, 4.18, 33.32], [-2.9, 1.94, 33.12], [3.34, 6.26, 30.98], [0.12, 1.35, 30.97], [-2.6, 4.38, 29.49], [-3.24, 2.19, 29.2]], "largest_force_eV_per_A": 0.061}, "run_times": ["structure search with the learned potential PET-MAD and D3 (224 atoms): 364 s on 16 vCPUs (Intel Xeon).", "r²SCAN+rVV10 potentials and edges of a bulk crystal in our DFT code (12 atoms): 5 s on 16 vCPUs (AMD EPYC).", "HSE06 band edges of a bulk crystal in our DFT code (12 atoms): 39 s on 16 vCPUs (AMD EPYC).", "r²SCAN+rVV10 potentials and edges of a bulk crystal in our DFT code (2 atoms): 4 s on 16 vCPUs (AMD EPYC).", "HSE06 band edges of a bulk crystal in our DFT code (2 atoms): 9 s on 16 vCPUs (Intel Xeon).", "r²SCAN+rVV10 relaxation of a slab in our DFT code, 2 runs (144 to 224 atoms): 489 to 2,757 s each on 16 vCPUs (AMD EPYC, Intel Xeon).", "r²SCAN+rVV10 single point of a slab in our DFT code, 2 runs (144 to 224 atoms): 272 to 1,796 s each on 16 vCPUs (AMD EPYC).", "r²SCAN+rVV10 relaxation of a slab in our DFT code (80 atoms): 30 s on 16 vCPUs (Intel Xeon).", "r²SCAN+rVV10 single point of a slab in our DFT code (80 atoms): 43 s on 16 vCPUs (AMD EPYC)."]}